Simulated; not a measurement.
{"formula": "BaAu4Al8Si", "space_group": "I4/mmm", "property": "plasma frequency and Fermi velocity", "method": {"name": "r²SCAN", "program": "The DFT code and BoltzTraP2 26.3.1", "known_error": "In our tests on 28 metals, its plasma frequencies missed the measured ones by 13% in the median and were mostly too high, most of all in the magnets Fe and FeSn, at 1.7 and 2.6 times the measured."}, "notes": ["BoltzTraP2 interpolated the bands from 1826 irreducible k-points. The sums over the Fermi surface are at 300 K, without spin–orbit coupling. The plasma frequency is Drude's, unscreened. All electrons are taken to have one mean free path λ, which isn't calculated. Correlations that make electrons heavier are left out."], "values": {"plasma_frequency_eV": 3.96, "rms_fermi_velocity_1e5_m_per_s": 7.15, "resistivity_times_mean_free_path_1e-16_ohm_m2": 24.3, "lowest_plasma_frequency_eV": 2.32, "highest_plasma_frequency_eV": 4.56, "resistivity_times_mean_free_path_along_best_axis_1e-16_ohm_m2": 18.4, "resistivity_times_mean_free_path_along_worst_axis_1e-16_ohm_m2": 67.4}, "structure": {"cell": {"a": 6.118, "c": 28.884}, "sites": [["Ba", "4d", 0, 0.5, 0.25], ["Au", "2a", 0, 0, 0], ["Au", "2b", 0, 0, 0.5], ["Au", "4e", 0, 0, 0.2027], ["Au", "8g", 0, 0.5, 0.1024], ["Al", "16m", 0.2489, 0.2489, 0.4489], ["Al", "16m", 0.2491, 0.2491, 0.3478], ["Si", "4e", 0, 0, 0.2964]], "relaxed_in": "r²SCAN", "starting_structure": "a guess, made by putting other elements into another crystal's structure, and relaxing or resizing it with learned potentials"}, "ground_state": {"method": "r²SCAN", "program": "dft", "energy_above_hull_meV_per_atom": 0, "magnetic_order": "none"}, "notes_on_the_results": {"notes": ["The plasma frequency is 4.56 eV in the ab plane and 2.32 along c, with a root mean square of 3.96. On their own k-mesh, these sums have 0.23 states per eV and atom at the Fermi level.", "The resistivity times λ is 18.4 × 10⁻¹⁶ Ω m² in the ab plane and 67.4 along c, with a harmonic mean of 24.3."]}, "run_times": {"this_property": ["r²SCAN single point with band energies, 13 runs (28 atoms, 100 k-points): from 24 s (bands at 21 k-points) to 2.0 min (bands at 320 k-points) on 16 vCPUs, summing to 15 min.", "BoltzTraP2, band interpolation and Boltzmann transport, 6 runs (28 atoms, 12 bands): from 5 s (21 irreducible k-points) to 31 s (1,826 irreducible k-points) on 4 vCPUs (AMD EPYC), summing to 58 s.", "Together these used 4.1 vCPU-hours."]}}